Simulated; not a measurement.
{"material": "P-43m Cu₃TaTe₄(100) on Fm-3m KH(100)", "family": "junctions of semiconductors and insulators", "design": {"substrate": "KH", "film": "Cu3TaTe4", "fit": 1}, "method": "One abrupt interface between two stoichiometric slabs in vacuum, at 0 K, with the film strained to the substrate. Indices are on the axes of each space group's standard setting. Each crystal was relaxed beforehand in r²SCAN+rVV10 in VASP. The learned potential PET-MAD ranked its faces and endings, and with D3 chose the arrangement, and but for magnetic metals and some other magnets set the film's thinning and inner displacements and each slab's far face, which DFT holds as they are. r²SCAN+rVV10 in our DFT code (PAW, 480 eV, dipole correction) relaxed up to 6 Å on each side of the interface, and the same atoms of each slab alone, for up to three pairs of endings. The values are those of the pair with the highest work of separation less the cost of its two cuts, which is the potential's less what the bare slabs gain in DFT. That pair's bare film is then compared, by its shape, with a table, made once beforehand, of the substrates that this library's calculations relaxed for the same cut of its face. Here the most like of them lies clearly above the lowest in a cell that tiles this one, of those with no more paired anions. So the film is also started from that lowest slab, strained to fit, and relaxed and run in the same way as the search's. It ends 0.16 J/m² lower, so the work of separation, the film's bare levels and the dipole are that film's. The field that carries the film's band edges to the interface in the joined cell is still fitted with the search's own film. Band edges are those of the unstrained bulk crystals in HSE06, plus any spin–orbit shift, lined up by the atoms' potentials in each slab's middle, and followed to the interface along any field there. The spin–orbit shifts of Cu₃TaTe₄ are from r²SCAN in VASP.", "check_against_measurements": {"summary": "The valence offsets were compared with published measurements on 103 pairs, whatever face was measured, and the conduction offsets on 40, many of them derived from measured gaps. They were 0.91 and 0.93 eV off (root mean square). Half of the valence offsets were within 0.38 eV, but 19 missed by over 1 eV, and the worst by 3.9 eV. Sorted afterwards, those with a face that is said to be made neutral by a partly filled plane, or with a warning of a field, did no better than predicting no change, and those with a gap of over 6 eV were about 1.2 eV off. The work and the dipole are unchecked. About a fifth of the library was added after this comparison: most of its magnets, ordered alloys and semimetals, every crystal of over 24 atoms, and those with Pr, Nd or a noble gas.", "properties": {"valence offset": {"bar": "missed, with a mean error in a change of 0.92 eV, against a bar of 0.35 and 1.76 for predicting no change", "least_change_taken_as_resolved": "0.95 eV"}, "conduction offset": {"bar": "missed, with a mean error in a change of 0.70 eV, against a bar of 0.35 and 1.42 for predicting no change", "least_change_taken_as_resolved": "0.95 eV"}}}, "known_limit": "Our DFT code often warns that a k-mesh, which is shifted off Γ, lacks the crystal's symmetry. For 107 bulk crystals with that warning, the HSE06 gaps were within 0.1 eV of VASP's. Its effect on the slabs is untested.", "warnings": ["Nothing tests how far the two crystals would react in time, or whether this interface could be grown. Other faces, endings or oxygen contents can give very different values."], "caution": "Some of these results are doubtful; see the notes after them.", "substrate": {"formula": "KH", "space_group": "Fm-3m", "lattice_lengths_A": [5.623, 5.623, 5.623], "face": "(100)", "cells_in_the_ending": 1, "outer_planes_before_relaxing": "KH, KH at 2.8 Å", "on_the_relaxed_bare_face": "each element's outermost atom lies at a depth of 0.0 Å for K and 0.0 Å for H", "hse06_gap_eV": 4.51, "r2scan_rvv10_gap_without_spin_orbit_coupling_eV": 3.82, "spin_orbit_coupling_included": false, "bare_ionisation_energy_eV": 4.46, "bare_electron_affinity_eV": -0.05}, "film": {"formula": "Cu3TaTe4", "space_group": "P-43m", "lattice_lengths_A": [5.907, 5.907, 5.907], "face": "(100)", "cells_in_the_ending": 2, "outer_planes_before_relaxing": "Cu, Te₄ at 1.4 Å, Cu₄Ta₂ at 3.0 Å", "on_the_relaxed_bare_face": "each element's outermost atom lies at a depth of 0.0 Å for Te, 1.5 Å for Cu and 1.7 Å for Ta", "note": "The lattice lengths are the unstrained crystal's, and the bare levels the strained film's.", "hse06_gap_eV": 1.63, "r2scan_rvv10_gap_without_spin_orbit_coupling_eV": 1.26, "spin_orbit_coupling_included": true, "bare_ionisation_energy_eV": 5.44, "bare_electron_affinity_eV": 3.81}, "fit": "4 cells of Cu₃TaTe₄(100) on 9 of KH(100), with [001] along [011], in 142.3 Å² and 254 atoms; the film is strained by +1.0% and +1.0% in the plane and −0.8% along its normal", "values": {"valence_offset_eV": 0.48, "conduction_offset_eV": -2.4, "work_of_separation_J_per_m2": 0.52, "shortest_distance_across_A": 1.56, "interface_dipole_eV": 1.46, "alignment": "straddling (type I), with the lower conduction edge in Cu₃TaTe₄ and the higher valence edge in Cu₃TaTe₄"}, "standard_errors": {}, "definitions": {"valence_offset_eV": "The film's valence edge less the substrate's.", "conduction_offset_eV": "The film's conduction edge less the substrate's.", "work_of_separation_J_per_m2": "The energy to part the interface into two relaxed slabs, with the film still strained.", "shortest_distance_across_A": "The shortest distance between an atom of the substrate and one of the film.", "interface_dipole_eV": "How far joining raises the film's levels against the substrate's, from where a common vacuum level puts them."}, "search": ["the learned potential PET-MAD, with D3's dispersion, relaxed 32 placings, and has a work of separation of 0.79 J/m² for this one, against its own bare slabs", "KH ends, before relaxing and in one cell of its face, in KH, KH at 2.8 Å", "Cu₃TaTe₄(100) is made neutral by a partly filled outer plane, and ends, before relaxing and in 2 cells of its face, in Cu, Te₄ at 1.4 Å, Cu₄Ta₂ at 3.0 Å"], "other_endings": [], "bonding": "shortest distance across 1.56 Å (Cu–H, the film's atom first); contacts within 1.17 times their covalent radii and 0.7 Å of both atoms' shortest: Cu–H 1.4 per nm² at 1.56 Å, Te–K 7.7 per nm² at 3.49–3.97 Å", "structure": {"cell_A": [[11.929, 0.0, 0.0], [0.0, 11.929, 0.0], [0.0, 0.0, 56.0]], "symbols": "K H K H K H K H K H K H K H K H K H K H K H K H K H K H K H K H K H K H K H K H K H K H K H K H K H K H K H K H K H K H K H K H K H K H K H K H K H K H K H K H K H K H K H K H K H K H K H K H K H K H K H K H K H K H K H K H K H K H K H K H K H K H K H Cu Te Te Te Te Cu Cu Ta Cu Cu Ta Te Te Te Te Cu Cu Te Te Te Te Cu Cu Ta Cu Cu Ta Te Te Te Te Cu Cu Te Te Te Te Cu Cu Ta Cu Cu Ta Te Te Te Te Cu Cu Te Te Te Te Cu Cu Ta Cu Cu Ta Te Te Te Te Cu Cu Te Te Te Te Cu Cu Ta Cu Cu Ta Te Te Te Te Cu Cu Te Te Te Te Cu Cu Ta Cu Cu Ta Te Te Te Te Cu Cu Te Te Te Te Cu Cu Ta Cu Cu Ta Te Te Te Te Cu Cu Te Te Te Te Cu Cu Ta Cu Cu Ta Te Te Te Te Cu", "substrate_atoms": 126, "positions_from_the_learned_potential_A": [[3.98, 3.98, 7.13], [1.98, 1.99, 7.18], [2.0, 2.0, 9.94], [11.93, 3.98, 9.94], [0.0, 0.0, 12.75], [1.99, 1.99, 12.75], [1.99, 1.99, 15.56], [3.98, 11.93, 15.56], [0.0, 0.0, 18.38], [1.99, 1.99, 18.38], [1.93, 2.04, 21.18], [0.01, 11.92, 21.09], [0.05, 11.89, 24.21], [1.91, 2.0, 23.81], [3.98, 7.95, 7.13], [1.98, 5.96, 7.18], [2.0, 5.97, 9.94], [11.93, 7.96, 9.94], [11.93, 3.98, 12.75], [1.99, 5.96, 12.75], [1.99, 5.96, 15.56], [3.98, 3.98, 15.56], [11.93, 3.98, 18.38], [1.99, 5.96, 18.38], [1.98, 5.94, 21.25], [11.91, 3.99, 21.09], [11.87, 4.03, 24.18], [2.03, 5.96, 23.91], [3.98, 11.93, 7.13], [1.98, 9.94, 7.18], [2.0, 9.95, 9.94], [11.93, 0.0, 9.94], [11.93, 7.95, 12.75], [1.99, 9.94, 12.75], [1.99, 9.94, 15.56], [3.98, 7.95, 15.56], [11.93, 7.95, 18.38], [1.99, 9.94, 18.38], [1.94, 9.93, 21.11], [11.93, 7.95, 21.12], [11.93, 7.95, 24.09], [1.96, 9.97, 23.67], [7.95, 3.98, 7.13], [5.96, 1.99, 7.18], [5.97, 2.0, 9.94], [3.97, 3.98, 9.94], [3.98, 11.93, 12.75], [5.96, 1.99, 12.75], [5.96, 1.99, 15.56], [7.95, 11.93, 15.56], [3.98, 11.93, 18.38], [5.96, 1.99, 18.38], [5.97, 1.99, 21.17], [3.99, 11.9, 21.07], [3.77, 0.12, 23.76], [5.95, 1.99, 23.81], [7.95, 7.95, 7.13], [5.96, 5.96, 7.18], [5.97, 5.97, 9.94], [3.97, 7.96, 9.94], [3.98, 3.98, 12.75], [5.96, 5.96, 12.75], [5.96, 5.96, 15.56], [7.95, 3.98, 15.56], [3.98, 3.98, 18.38], [5.96, 5.96, 18.38], [5.95, 5.93, 21.23], [4.0, 4.0, 21.17], [3.82, 3.78, 24.43], [6.23, 5.81, 24.47], [7.95, 11.93, 7.13], [5.96, 9.94, 7.18], [5.97, 9.95, 9.94], [3.97, 0.0, 9.94], [3.98, 7.95, 12.75], [5.96, 9.94, 12.75], [5.96, 9.94, 15.56], [7.95, 7.95, 15.56], [3.98, 7.95, 18.38], [5.96, 9.94, 18.38], [5.98, 9.98, 21.21], [4.06, 7.97, 21.28], [3.68, 8.06, 24.23], [5.69, 10.14, 24.46], [11.93, 3.98, 7.13], [9.94, 1.99, 7.18], [9.95, 2.0, 9.94], [7.95, 3.98, 9.94], [7.95, 11.93, 12.75], [9.94, 1.99, 12.75], [9.94, 1.99, 15.56], [11.93, 11.93, 15.56], [7.95, 11.93, 18.38], [9.94, 1.99, 18.38], [9.99, 1.94, 21.18], [7.92, 11.91, 21.18], [8.1, 0.18, 24.36], [10.0, 1.99, 23.81], [11.93, 7.95, 7.13], [9.94, 5.96, 7.18], [9.95, 5.97, 9.94], [7.95, 7.96, 9.94], [7.95, 3.98, 12.75], [9.94, 5.96, 12.75], [9.94, 5.96, 15.56], [11.93, 3.98, 15.56], [7.95, 3.98, 18.38], [9.94, 5.96, 18.38], [9.98, 5.98, 21.1], [7.93, 4.01, 21.08], [8.15, 3.88, 23.79], [9.95, 5.95, 23.67], [11.93, 11.93, 7.13], [9.94, 9.94, 7.18], [9.95, 9.95, 9.94], [7.95, 0.0, 9.94], [7.95, 7.95, 12.75], [9.94, 9.94, 12.75], [9.94, 9.94, 15.56], [11.93, 7.95, 15.56], [7.95, 7.95, 18.38], [9.94, 9.94, 18.38], [9.96, 9.97, 21.26], [7.86, 7.95, 21.28], [8.24, 7.87, 24.24], [9.89, 9.95, 23.9], [11.87, 4.99, 48.87], [10.28, 3.42, 47.8], [1.54, 6.56, 47.8], [4.41, 3.47, 47.84], [7.42, 6.52, 47.83], [8.88, 5.04, 46.29], [11.87, 7.98, 46.29], [11.87, 4.99, 46.25], [2.95, 4.94, 46.29], [5.91, 7.97, 46.3], [5.91, 4.99, 46.33], [1.48, 3.44, 44.77], [10.34, 6.54, 44.76], [7.45, 3.46, 44.78], [4.37, 6.52, 44.78], [11.88, 4.99, 43.36], [5.92, 4.99, 43.36], [10.34, 3.45, 41.94], [1.49, 6.54, 41.95], [4.37, 3.45, 41.94], [7.46, 6.54, 41.95], [8.9, 4.99, 40.43], [11.88, 7.98, 40.43], [11.88, 4.99, 40.43], [2.93, 4.99, 40.43], [5.92, 7.98, 40.43], [5.92, 4.99, 40.43], [1.49, 3.45, 38.92], [10.34, 6.54, 38.92], [7.46, 3.45, 38.92], [4.38, 6.54, 38.92], [11.88, 4.99, 37.5], [5.92, 4.99, 37.5], [10.34, 3.45, 36.08], [1.49, 6.54, 36.09], [4.37, 3.45, 36.08], [7.46, 6.54, 36.09], [8.9, 4.99, 34.57], [11.88, 7.98, 34.57], [11.88, 4.99, 34.57], [2.93, 4.99, 34.57], [5.92, 7.98, 34.57], [5.92, 4.99, 34.57], [1.49, 3.45, 33.06], [10.34, 6.54, 33.06], [7.46, 3.45, 33.06], [4.38, 6.54, 33.06], [11.88, 4.99, 31.64], [5.92, 4.99, 31.64], [10.33, 3.48, 30.21], [1.46, 6.55, 30.22], [4.4, 3.42, 30.23], [7.47, 6.5, 30.24], [8.91, 5.02, 28.66], [11.88, 7.97, 28.63], [11.9, 4.98, 28.69], [2.91, 4.95, 28.8], [5.93, 7.97, 28.79], [5.9, 5.0, 28.73], [1.52, 3.41, 27.25], [10.41, 6.46, 27.09], [7.41, 3.52, 27.12], [4.3, 6.58, 27.31], [6.13, 5.44, 25.98], [11.87, 10.96, 48.87], [10.28, 9.39, 47.8], [1.54, 0.6, 47.8], [4.41, 9.44, 47.84], [7.42, 0.55, 47.83], [8.88, 11.0, 46.29], [11.87, 2.01, 46.29], [11.87, 10.96, 46.25], [2.95, 10.9, 46.29], [5.91, 2.01, 46.3], [5.91, 10.96, 46.33], [1.48, 9.41, 44.77], [10.34, 0.57, 44.76], [7.45, 9.42, 44.78], [4.37, 0.56, 44.78], [11.88, 10.96, 43.36], [5.92, 10.96, 43.36], [10.34, 9.42, 41.94], [1.49, 0.57, 41.95], [4.37, 9.42, 41.94], [7.46, 0.57, 41.95], [8.9, 10.96, 40.43], [11.88, 2.01, 40.43], [11.88, 10.96, 40.43], [2.93, 10.96, 40.43], [5.92, 2.01, 40.43], [5.92, 10.96, 40.43], [1.49, 9.42, 38.92], [10.34, 0.57, 38.92], [7.46, 9.42, 38.92], [4.38, 0.57, 38.92], [11.88, 10.96, 37.5], [5.92, 10.96, 37.5], [10.34, 9.42, 36.08], [1.49, 0.57, 36.09], [4.37, 9.42, 36.08], [7.46, 0.57, 36.09], [8.9, 10.96, 34.57], [11.88, 2.01, 34.57], [11.88, 10.96, 34.57], [2.93, 10.96, 34.57], [5.92, 2.01, 34.57], [5.92, 10.96, 34.57], [1.49, 9.42, 33.06], [10.34, 0.57, 33.06], [7.46, 9.42, 33.06], [4.38, 0.57, 33.06], [11.88, 10.96, 31.64], [5.92, 10.96, 31.64], [10.38, 9.39, 30.22], [1.51, 0.53, 30.21], [4.37, 9.44, 30.23], [7.44, 0.59, 30.23], [8.94, 11.0, 28.8], [11.88, 2.0, 28.75], [11.88, 10.95, 28.68], [2.94, 10.93, 28.66], [5.92, 2.0, 28.67], [5.94, 10.94, 28.73], [1.44, 9.47, 27.09], [10.33, 0.59, 27.24], [7.55, 9.36, 27.31], [4.44, 0.5, 27.11], [5.74, 10.52, 25.97]], "relaxed_positions_A": [[3.98, 3.98, 7.13], [1.98, 1.99, 7.18], [2.0, 2.0, 9.94], [11.93, 3.98, 9.94], [0.0, 0.0, 12.75], [1.99, 1.99, 12.75], [1.99, 1.99, 15.56], [3.98, 11.93, 15.56], [0.0, 0.0, 18.38], [1.99, 1.99, 18.38], [1.93, 2.03, 21.15], [0.0, 11.92, 21.13], [0.03, 11.89, 24.15], [1.9, 2.01, 23.81], [3.98, 7.95, 7.13], [1.98, 5.96, 7.18], [2.0, 5.97, 9.94], [11.93, 7.96, 9.94], [11.93, 3.98, 12.75], [1.99, 5.96, 12.75], [1.99, 5.96, 15.56], [3.98, 3.98, 15.56], [11.93, 3.98, 18.38], [1.99, 5.96, 18.38], [1.98, 5.95, 21.23], [11.92, 4.0, 21.13], [11.88, 4.02, 24.12], [2.04, 5.99, 23.92], [3.98, 11.93, 7.13], [1.98, 9.94, 7.18], [2.0, 9.95, 9.94], [11.93, 0.0, 9.94], [11.93, 7.95, 12.75], [1.99, 9.94, 12.75], [1.99, 9.94, 15.56], [3.98, 7.95, 15.56], [11.93, 7.95, 18.38], [1.99, 9.94, 18.38], [1.95, 9.94, 21.11], [11.93, 7.95, 21.16], [11.92, 7.95, 24.07], [1.98, 9.98, 23.72], [7.95, 3.98, 7.13], [5.96, 1.99, 7.18], [5.97, 2.0, 9.94], [3.97, 3.98, 9.94], [3.98, 11.93, 12.75], [5.96, 1.99, 12.75], [5.96, 1.99, 15.56], [7.95, 11.93, 15.56], [3.98, 11.93, 18.38], [5.96, 1.99, 18.38], [5.96, 1.99, 21.16], [4.0, 11.91, 21.09], [3.77, 0.14, 23.76], [5.96, 2.0, 23.85], [7.95, 7.95, 7.13], [5.96, 5.96, 7.18], [5.97, 5.97, 9.94], [3.97, 7.96, 9.94], [3.98, 3.98, 12.75], [5.96, 5.96, 12.75], [5.96, 5.96, 15.56], [7.95, 3.98, 15.56], [3.98, 3.98, 18.38], [5.96, 5.96, 18.38], [5.95, 5.94, 21.18], [4.0, 4.0, 21.24], [3.81, 3.83, 24.27], [6.22, 5.76, 24.49], [7.95, 11.93, 7.13], [5.96, 9.94, 7.18], [5.97, 9.95, 9.94], [3.97, 0.0, 9.94], [3.98, 7.95, 12.75], [5.96, 9.94, 12.75], [5.96, 9.94, 15.56], [7.95, 7.95, 15.56], [3.98, 7.95, 18.38], [5.96, 9.94, 18.38], [5.97, 9.97, 21.17], [4.06, 7.96, 21.32], [3.73, 8.06, 24.17], [5.68, 10.18, 24.48], [11.93, 3.98, 7.13], [9.94, 1.99, 7.18], [9.95, 2.0, 9.94], [7.95, 3.98, 9.94], [7.95, 11.93, 12.75], [9.94, 1.99, 12.75], [9.94, 1.99, 15.56], [11.93, 11.93, 15.56], [7.95, 11.93, 18.38], [9.94, 1.99, 18.38], [9.99, 1.95, 21.15], [7.92, 11.91, 21.24], [8.09, 0.15, 24.24], [10.01, 1.98, 23.81], [11.93, 7.95, 7.13], [9.94, 5.96, 7.18], [9.95, 5.97, 9.94], [7.95, 7.96, 9.94], [7.95, 3.98, 12.75], [9.94, 5.96, 12.75], [9.94, 5.96, 15.56], [11.93, 3.98, 15.56], [7.95, 3.98, 18.38], [9.94, 5.96, 18.38], [9.97, 5.98, 21.11], [7.93, 4.0, 21.1], [8.14, 3.85, 23.77], [9.93, 5.94, 23.72], [11.93, 11.93, 7.13], [9.94, 9.94, 7.18], [9.95, 9.95, 9.94], [7.95, 0.0, 9.94], [7.95, 7.95, 12.75], [9.94, 9.94, 12.75], [9.94, 9.94, 15.56], [11.93, 7.95, 15.56], [7.95, 7.95, 18.38], [9.94, 9.94, 18.38], [9.95, 9.96, 21.24], [7.86, 7.95, 21.32], [8.2, 7.86, 24.18], [9.88, 9.93, 23.93], [11.89, 4.98, 48.92], [10.29, 3.42, 47.85], [1.55, 6.55, 47.85], [4.42, 3.47, 47.89], [7.43, 6.51, 47.89], [8.89, 5.03, 46.34], [11.88, 7.97, 46.35], [11.89, 4.98, 46.31], [2.96, 4.93, 46.35], [5.92, 7.97, 46.36], [5.92, 4.99, 46.38], [1.49, 3.44, 44.82], [10.35, 6.53, 44.82], [7.46, 3.45, 44.84], [4.38, 6.52, 44.83], [11.89, 4.99, 43.42], [5.93, 4.99, 43.42], [10.35, 3.45, 42.0], [1.5, 6.53, 42.0], [4.39, 3.45, 42.0], [7.47, 6.53, 42.0], [8.91, 4.99, 40.48], [11.89, 7.97, 40.49], [11.89, 4.99, 40.49], [2.94, 4.99, 40.48], [5.93, 7.97, 40.49], [5.93, 4.99, 40.49], [1.5, 3.45, 38.97], [10.35, 6.53, 38.97], [7.47, 3.45, 38.97], [4.39, 6.53, 38.97], [11.89, 4.99, 37.56], [5.93, 4.99, 37.56], [10.35, 3.45, 36.14], [1.5, 6.53, 36.14], [4.39, 3.45, 36.14], [7.47, 6.53, 36.14], [8.91, 4.99, 34.63], [11.89, 7.97, 34.63], [11.89, 4.99, 34.63], [2.94, 4.99, 34.63], [5.93, 7.97, 34.63], [5.93, 4.99, 34.63], [1.5, 3.45, 33.11], [10.35, 6.53, 33.11], [7.47, 3.45, 33.11], [4.39, 6.53, 33.11], [11.89, 4.99, 31.7], [5.93, 4.99, 31.7], [10.35, 3.47, 30.26], [1.49, 6.53, 30.28], [4.41, 3.41, 30.28], [7.48, 6.5, 30.3], [8.92, 5.02, 28.73], [11.89, 7.97, 28.73], [11.9, 4.99, 28.74], [2.92, 4.94, 28.82], [5.93, 7.97, 28.85], [5.91, 5.0, 28.78], [1.51, 3.44, 27.27], [10.41, 6.48, 27.18], [7.42, 3.54, 27.17], [4.33, 6.58, 27.35], [6.11, 5.4, 26.0], [11.89, 10.95, 48.92], [10.29, 9.38, 47.85], [1.55, 0.59, 47.85], [4.42, 9.43, 47.89], [7.43, 0.54, 47.89], [8.89, 11.0, 46.34], [11.88, 2.0, 46.35], [11.89, 10.95, 46.31], [2.96, 10.9, 46.35], [5.92, 2.0, 46.36], [5.92, 10.95, 46.38], [1.49, 9.4, 44.82], [10.35, 0.57, 44.82], [7.46, 9.42, 44.84], [4.38, 0.55, 44.83], [11.89, 10.95, 43.42], [5.93, 10.95, 43.42], [10.35, 9.41, 42.0], [1.5, 0.56, 42.0], [4.39, 9.41, 42.0], [7.47, 0.56, 42.0], [8.91, 10.95, 40.48], [11.89, 2.01, 40.49], [11.89, 10.95, 40.49], [2.94, 10.95, 40.48], [5.93, 2.01, 40.49], [5.93, 10.95, 40.49], [1.5, 9.41, 38.97], [10.35, 0.57, 38.97], [7.47, 9.41, 38.97], [4.39, 0.57, 38.97], [11.89, 10.95, 37.56], [5.93, 10.95, 37.56], [10.35, 9.41, 36.14], [1.5, 0.56, 36.14], [4.39, 9.41, 36.14], [7.47, 0.56, 36.14], [8.91, 10.95, 34.63], [11.89, 2.01, 34.63], [11.89, 10.95, 34.63], [2.94, 10.95, 34.63], [5.93, 2.01, 34.63], [5.93, 10.95, 34.63], [1.5, 9.41, 33.11], [10.35, 0.57, 33.11], [7.47, 9.41, 33.11], [4.39, 0.57, 33.11], [11.89, 10.95, 31.7], [5.93, 10.95, 31.7], [10.37, 9.41, 30.28], [1.51, 0.54, 30.26], [4.38, 9.43, 30.3], [7.44, 0.59, 30.28], [8.94, 11.0, 28.82], [11.89, 2.0, 28.78], [11.88, 10.95, 28.74], [2.94, 10.92, 28.73], [5.93, 2.0, 28.7], [5.95, 10.93, 28.78], [1.45, 9.45, 27.18], [10.35, 0.57, 27.27], [7.53, 9.35, 27.35], [4.44, 0.46, 27.17], [5.76, 10.54, 26.0]], "largest_force_eV_per_A": 0.042}, "notes_on_the_results": {"warnings": ["Cu₃TaTe₄'s bare levels, and so the dipole, are those of its partly filled plane, and may be far from a real surface's. So may the line-up, where the crystals hardly bond.", "Alone, the slab of Cu₃TaTe₄ has rearranged, moving an atom of Cu by 4.1 Å. Its bare levels are that slab's, and the work is measured against it.", "The joined cell is the search's own, and wasn't started again from the lower bare film, so it may not be the lowest. A lower one would have a higher work, and could have another line-up and dipole.", "The comparison with measurements had each search's own bare slabs and joined cell, so it doesn't test a work that is found this way."]}, "run_times": ["structure search with the learned potential PET-MAD and D3 (254 atoms): 311 s on 16 vCPUs (AMD EPYC).", "r²SCAN+rVV10 potentials and edges of a bulk crystal in our DFT code, 2 runs (2 to 8 atoms): 6 to 8 s each on 16 vCPUs (AMD EPYC, Intel Xeon).", "HSE06 band edges of a bulk crystal in our DFT code, 2 runs (2 to 8 atoms): 4 to 18 s each on 16 vCPUs (AMD EPYC).", "r²SCAN+rVV10 relaxation of a slab in our DFT code, 3 runs (126 to 254 atoms): 84 to 1,931 s each on 16 vCPUs (Intel Xeon).", "r²SCAN+rVV10 single point of a slab in our DFT code, 3 runs (126 to 254 atoms): 43 to 576 s each on 16 vCPUs (AMD EPYC, Intel Xeon).", "r²SCAN+rVV10 relaxation of the film that starts from the table's slab in our DFT code (128 atoms): 156 s on 16 vCPUs (Intel Xeon).", "r²SCAN+rVV10 single point of the film that starts from the table's slab in our DFT code (128 atoms): 123 s on 16 vCPUs (Intel Xeon).", "HSE06 band edges of KH, at listed points and over the zone, in our DFT code (2 atoms): 7 s on 16 vCPUs (AMD EPYC).", "HSE06 band edges of Cu₃TaTe₄, at listed points and over the zone, in our DFT code (8 atoms): 28 s on 16 vCPUs (AMD EPYC)."]}